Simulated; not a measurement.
{"material": "R-3m CaCN₂(01-12) on F-43m GaN(110)", "family": "junctions of semiconductors and insulators", "design": {"substrate": "GaN F-43m", "film": "CaCN2", "fit": 1}, "method": "One abrupt interface between two stoichiometric slabs in vacuum, at 0 K, with the film strained to the substrate. Indices are on the axes of each space group's standard setting. Each crystal was relaxed beforehand in r²SCAN+rVV10 in VASP. The learned potential PET-MAD ranked its faces and endings, and with D3 chose the arrangement, and but for magnetic metals and some other magnets set the film's thinning and inner displacements and each slab's far face, which DFT holds as they are. r²SCAN+rVV10 in our DFT code (PAW, 480 eV, dipole correction) relaxed up to 6 Å on each side of the interface, and the same atoms of each slab alone, for up to three pairs of endings. The values are those of the pair with the highest work of separation less the cost of its two cuts, which is the potential's less what the bare slabs gain in DFT. Band edges are those of the unstrained bulk crystals in HSE06, plus any spin–orbit shift from r²SCAN in VASP, lined up by the atoms' potentials in each slab's middle, and followed to the interface along any field there.", "check_against_measurements": {"summary": "The valence offsets were compared with published measurements on 103 pairs, whatever face was measured, and the conduction offsets on 40, many of them derived from measured gaps. They were 0.91 and 0.93 eV off (root mean square). Half of the valence offsets were within 0.38 eV, but 19 missed by over 1 eV, and the worst by 3.9 eV. Sorted afterwards, those with a face that is said to be made neutral by a partly filled plane, or with a warning of a field, did no better than predicting no change, and those with a gap of over 6 eV were about 1.2 eV off. The work and the dipole are unchecked. About a fifth of the library was added after this comparison: most of its magnets, ordered alloys and semimetals, every crystal of over 24 atoms, and those with Pr, Nd or a noble gas.", "properties": {"valence offset": {"bar": "missed, with a mean error in a change of 0.92 eV, against a bar of 0.35 and 1.76 for predicting no change", "least_change_taken_as_resolved": "0.95 eV"}, "conduction offset": {"bar": "missed, with a mean error in a change of 0.70 eV, against a bar of 0.35 and 1.42 for predicting no change", "least_change_taken_as_resolved": "0.95 eV"}}}, "known_limit": "Our DFT code often warns that a k-mesh, which is shifted off Γ, lacks the crystal's symmetry. For 107 bulk crystals with that warning, the HSE06 gaps were within 0.1 eV of VASP's. Its effect on the slabs is untested.", "warnings": ["Nothing tests how far the two crystals would react in time, or whether this interface could be grown. Other faces, endings or oxygen contents can give very different values."], "caution": "Some of these results are doubtful; see the notes after them.", "substrate": {"formula": "GaN", "space_group": "F-43m", "lattice_lengths_A": [4.497, 4.497, 4.497], "face": "(110)", "cells_in_the_ending": 1, "outer_planes_before_relaxing": "GaN, GaN at 1.6 Å", "on_the_relaxed_bare_face": "each element's outermost atom lies at a depth of 0.0 Å for N and 0.2 Å for Ga", "hse06_gap_eV": 3.0, "r2scan_rvv10_gap_without_spin_orbit_coupling_eV": 2.14, "spin_orbit_coupling_included": true, "bare_ionisation_energy_eV": 6.66, "bare_electron_affinity_eV": 3.66}, "film": {"formula": "CaCN2", "space_group": "R-3m", "lattice_lengths_A": [3.667, 3.667, 14.834], "face": "(01-12)", "cells_in_the_ending": 1, "outer_planes_before_relaxing": "N, CaC at 0.5 Å, N at 1.0 Å, N at 2.9 Å", "on_the_relaxed_bare_face": "each element's outermost atom lies at a depth of 0.0 Å for N, 0.5 Å for C and 0.5 Å for Ca", "note": "The lattice lengths are the unstrained crystal's, and the bare levels the strained film's.", "hse06_gap_eV": 4.85, "r2scan_rvv10_gap_without_spin_orbit_coupling_eV": 3.92, "spin_orbit_coupling_included": false, "bare_ionisation_energy_eV": 5.58, "bare_electron_affinity_eV": 0.73}, "fit": "3 cells of CaCN₂(01-12) on 4 of GaN(110), with [20-2-1] along [1-10], in 57.2 Å² and 180 atoms; the film is strained by +0.1% and −3.5% in the plane and +3.9% along its normal", "values": {"valence_offset_eV": -0.59, "conduction_offset_eV": 1.26, "work_of_separation_J_per_m2": 1.01, "shortest_distance_across_A": 2.03, "interface_dipole_eV": -1.67, "alignment": "straddling (type I), with the lower conduction edge in GaN and the higher valence edge in GaN"}, "standard_errors": {}, "definitions": {"valence_offset_eV": "The film's valence edge less the substrate's.", "conduction_offset_eV": "The film's conduction edge less the substrate's.", "work_of_separation_J_per_m2": "The energy to part the interface into two relaxed slabs, with the film still strained.", "shortest_distance_across_A": "The shortest distance between an atom of the substrate and one of the film.", "interface_dipole_eV": "How far joining raises the film's levels against the substrate's, from where a common vacuum level puts them."}, "search": ["the learned potential PET-MAD, with D3's dispersion, relaxed 32 placings, and has a work of separation of 1.02 J/m² for this one", "GaN ends, before relaxing and in one cell of its face, in GaN, GaN at 1.6 Å", "CaCN₂ ends, before relaxing and in one cell of its face, in N, CaC at 0.5 Å, N at 1.0 Å, N at 2.9 Å"], "other_endings": [], "bonding": "shortest distance across 2.03 Å (N–Ga, the film's atom first); contacts within 1.17 times their covalent radii and 0.7 Å of both atoms' shortest: N–Ga 5.2 per nm² at 2.03–2.11 Å, Ca–N 5.2 per nm² at 2.48–2.66 Å, Ca–Ga 1.7 per nm² at 3.35 Å", "structure": {"cell_A": [[6.359, 0.0, 0.0], [0.0, 8.993, 0.0], [0.0, 0.0, 51.84]], "symbols": "Ga N Ga N Ga N Ga N Ga N Ga N Ga N Ga N Ga N Ga N Ga N Ga N Ga N Ga N Ga N Ga N Ga N Ga N Ga N Ga N Ga N Ga N Ga N Ga N Ga N Ga N Ga N Ga N Ga N Ga N Ga N Ga N Ga N Ga N Ga N Ga N Ga N Ga N Ga N Ga N Ga N Ga N Ga N Ga N Ga N Ga N Ga N Ga N N Ca C N N Ca C N N Ca C N N Ca C N N Ca C N N Ca C N N Ca C N N Ca C N N Ca C N N Ca C N N Ca C N N Ca C N N Ca C N N Ca C N N Ca C N N Ca C N N Ca C N N Ca C N N Ca C N N Ca C N N Ca C N", "substrate_atoms": 96, "positions_from_the_learned_potential_A": [[1.59, 2.47, 6.94], [3.18, 3.36, 6.71], [0.0, 0.02, 8.27], [1.59, 1.12, 8.31], [1.59, 2.26, 9.92], [0.0, 3.38, 9.9], [0.0, 0.0, 11.49], [1.59, 1.12, 11.49], [1.59, 2.25, 13.08], [0.0, 3.37, 13.08], [3.18, 0.0, 14.67], [1.59, 1.12, 14.67], [1.59, 2.25, 16.26], [3.18, 3.37, 16.26], [0.0, 0.0, 17.85], [1.59, 1.12, 17.85], [1.6, 2.25, 19.43], [6.36, 3.36, 19.42], [6.35, 0.02, 20.98], [1.6, 1.12, 21.01], [1.62, 2.26, 22.62], [0.0, 3.32, 22.56], [6.34, 0.28, 23.91], [1.64, 1.08, 24.17], [1.59, 6.96, 6.94], [3.18, 7.86, 6.71], [0.0, 4.51, 8.27], [1.59, 5.61, 8.31], [1.59, 6.75, 9.92], [0.0, 7.88, 9.9], [0.0, 4.5, 11.49], [1.59, 5.62, 11.49], [1.59, 6.74, 13.08], [0.0, 7.87, 13.08], [3.18, 4.5, 14.67], [1.59, 5.62, 14.67], [1.59, 6.74, 16.26], [3.18, 7.87, 16.26], [0.0, 4.5, 17.85], [1.59, 5.62, 17.85], [1.59, 6.74, 19.43], [6.36, 7.87, 19.42], [0.0, 4.48, 21.0], [1.58, 5.62, 21.0], [1.55, 6.73, 22.62], [6.34, 7.9, 22.58], [0.04, 4.5, 24.08], [1.52, 5.66, 24.17], [4.77, 2.47, 6.94], [0.0, 3.36, 6.71], [3.18, 0.02, 8.27], [4.77, 1.12, 8.31], [4.77, 2.26, 9.92], [3.18, 3.38, 9.9], [3.18, 0.0, 11.49], [4.77, 1.12, 11.49], [4.77, 2.25, 13.08], [3.18, 3.37, 13.08], [6.36, 0.0, 14.67], [4.77, 1.12, 14.67], [4.77, 2.25, 16.26], [6.36, 3.37, 16.26], [3.18, 0.0, 17.85], [4.77, 1.12, 17.85], [4.76, 2.25, 19.44], [3.18, 3.38, 19.45], [3.18, 8.98, 21.0], [4.75, 1.14, 21.02], [4.73, 2.28, 22.65], [3.17, 3.41, 22.68], [3.18, 8.97, 24.02], [4.7, 1.11, 24.2], [4.77, 6.96, 6.94], [0.0, 7.86, 6.71], [3.18, 4.51, 8.27], [4.77, 5.61, 8.31], [4.77, 6.75, 9.92], [3.18, 7.88, 9.9], [3.18, 4.5, 11.49], [4.77, 5.62, 11.49], [4.77, 6.74, 13.08], [3.18, 7.87, 13.08], [6.36, 4.5, 14.67], [4.77, 5.62, 14.67], [4.77, 6.74, 16.26], [6.36, 7.87, 16.26], [3.18, 4.5, 17.85], [4.77, 5.62, 17.85], [4.77, 6.74, 19.44], [3.18, 7.86, 19.42], [3.18, 4.51, 21.05], [4.78, 5.61, 21.03], [4.8, 6.71, 22.67], [3.18, 7.79, 22.56], [3.16, 4.74, 24.19], [4.83, 5.61, 24.24], [5.66, 2.62, 45.13], [5.74, 0.31, 44.57], [4.75, 3.26, 44.64], [1.7, 0.91, 44.13], [5.46, 0.51, 42.2], [1.4, 1.13, 41.67], [4.58, 1.13, 41.62], [5.81, 4.75, 41.05], [1.01, 1.46, 39.27], [3.29, 1.99, 38.65], [0.11, 2.0, 38.65], [5.57, 2.54, 38.02], [3.05, 2.26, 36.24], [5.33, 2.8, 35.62], [0.03, 8.8, 35.62], [1.25, 3.34, 34.99], [5.1, 3.06, 33.21], [5.26, 0.6, 32.58], [4.2, 3.6, 32.59], [1.18, 1.15, 31.96], [4.87, 0.85, 30.09], [0.86, 1.46, 29.53], [4.03, 1.47, 29.45], [5.12, 5.01, 29.07], [0.67, 1.44, 27.04], [3.12, 1.85, 26.24], [0.28, 2.38, 26.34], [6.23, 3.34, 25.71], [1.42, 5.62, 45.13], [1.5, 3.31, 44.57], [0.51, 6.26, 44.64], [3.82, 3.91, 44.13], [1.22, 3.51, 42.2], [3.52, 4.12, 41.67], [0.34, 4.13, 41.62], [1.57, 7.74, 41.05], [3.13, 4.45, 39.27], [5.41, 4.99, 38.65], [2.23, 5.0, 38.65], [1.33, 5.54, 38.02], [5.17, 5.26, 36.24], [1.09, 5.79, 35.62], [2.15, 2.8, 35.62], [3.37, 6.34, 34.99], [0.86, 6.06, 33.21], [1.02, 3.6, 32.58], [6.32, 6.6, 32.59], [3.3, 4.14, 31.96], [0.6, 3.81, 30.17], [2.85, 4.45, 29.58], [6.04, 4.41, 29.63], [1.04, 8.11, 29.17], [3.09, 4.18, 26.18], [5.29, 5.21, 26.68], [2.24, 4.88, 26.76], [1.47, 5.57, 27.39], [3.54, 8.62, 45.13], [3.62, 6.31, 44.57], [2.63, 0.27, 44.64], [5.94, 6.91, 44.13], [3.34, 6.51, 42.2], [5.64, 7.12, 41.67], [2.46, 7.12, 41.62], [3.69, 1.75, 41.05], [5.25, 7.45, 39.27], [1.17, 7.99, 38.65], [4.35, 7.99, 38.65], [3.45, 8.53, 38.02], [0.94, 8.25, 36.24], [3.21, 8.79, 35.62], [4.27, 5.8, 35.62], [5.49, 0.34, 34.99], [2.98, 0.06, 33.21], [3.14, 6.6, 32.58], [2.08, 0.6, 32.59], [5.42, 7.14, 31.96], [2.83, 6.81, 30.21], [5.12, 7.43, 29.64], [1.93, 7.46, 29.7], [3.19, 2.08, 28.79], [5.1, 7.54, 27.16], [1.04, 7.95, 26.83], [4.15, 7.95, 26.54], [3.15, 8.38, 25.96]], "relaxed_positions_A": [[1.59, 2.47, 6.94], [3.18, 3.36, 6.71], [0.0, 0.02, 8.27], [1.59, 1.12, 8.31], [1.59, 2.26, 9.92], [0.0, 3.38, 9.9], [0.0, 0.0, 11.49], [1.59, 1.12, 11.49], [1.59, 2.25, 13.08], [0.0, 3.37, 13.08], [3.18, 0.0, 14.67], [1.59, 1.12, 14.67], [1.59, 2.25, 16.26], [3.18, 3.37, 16.26], [0.0, 0.0, 17.85], [1.59, 1.12, 17.85], [1.6, 2.25, 19.43], [6.36, 3.36, 19.42], [6.35, 0.03, 20.99], [1.6, 1.13, 21.02], [1.62, 2.26, 22.63], [0.01, 3.33, 22.57], [6.33, 0.3, 23.92], [1.64, 1.09, 24.19], [1.59, 6.96, 6.94], [3.18, 7.86, 6.71], [0.0, 4.51, 8.27], [1.59, 5.61, 8.31], [1.59, 6.75, 9.92], [0.0, 7.88, 9.9], [0.0, 4.5, 11.49], [1.59, 5.62, 11.49], [1.59, 6.74, 13.08], [0.0, 7.87, 13.08], [3.18, 4.5, 14.67], [1.59, 5.62, 14.67], [1.59, 6.74, 16.26], [3.18, 7.87, 16.26], [0.0, 4.5, 17.85], [1.59, 5.62, 17.85], [1.59, 6.74, 19.43], [6.36, 7.87, 19.43], [0.0, 4.48, 21.0], [1.58, 5.62, 21.01], [1.55, 6.74, 22.62], [6.35, 7.91, 22.6], [0.05, 4.52, 24.07], [1.53, 5.69, 24.19], [4.77, 2.47, 6.94], [0.0, 3.36, 6.71], [3.18, 0.02, 8.27], [4.77, 1.12, 8.31], [4.77, 2.26, 9.92], [3.18, 3.38, 9.9], [3.18, 0.0, 11.49], [4.77, 1.12, 11.49], [4.77, 2.25, 13.08], [3.18, 3.37, 13.08], [6.36, 0.0, 14.67], [4.77, 1.12, 14.67], [4.77, 2.25, 16.26], [6.36, 3.37, 16.26], [3.18, 0.0, 17.85], [4.77, 1.12, 17.85], [4.76, 2.25, 19.44], [3.18, 3.38, 19.45], [3.19, 8.98, 21.0], [4.75, 1.14, 21.03], [4.73, 2.29, 22.65], [3.17, 3.42, 22.7], [3.18, 8.98, 24.0], [4.69, 1.12, 24.22], [4.77, 6.96, 6.94], [0.0, 7.86, 6.71], [3.18, 4.51, 8.27], [4.77, 5.61, 8.31], [4.77, 6.75, 9.92], [3.18, 7.88, 9.9], [3.18, 4.5, 11.49], [4.77, 5.62, 11.49], [4.77, 6.74, 13.08], [3.18, 7.87, 13.08], [6.36, 4.5, 14.67], [4.77, 5.62, 14.67], [4.77, 6.74, 16.26], [6.36, 7.87, 16.26], [3.18, 4.5, 17.85], [4.77, 5.62, 17.85], [4.77, 6.73, 19.45], [3.18, 7.86, 19.42], [3.18, 4.52, 21.05], [4.78, 5.61, 21.04], [4.81, 6.71, 22.67], [3.19, 7.79, 22.55], [3.16, 4.76, 24.19], [4.84, 5.62, 24.25], [5.68, 2.6, 45.08], [5.77, 0.29, 44.52], [4.77, 3.24, 44.59], [1.73, 0.89, 44.08], [5.49, 0.49, 42.15], [1.43, 1.1, 41.62], [4.61, 1.1, 41.57], [5.84, 4.72, 41.0], [1.04, 1.43, 39.23], [3.31, 1.97, 38.6], [0.14, 1.97, 38.6], [5.59, 2.51, 37.98], [3.08, 2.23, 36.2], [5.36, 2.77, 35.57], [0.06, 8.77, 35.57], [1.28, 3.32, 34.95], [5.13, 3.04, 33.16], [5.28, 0.58, 32.54], [4.23, 3.58, 32.54], [1.2, 1.12, 31.91], [4.87, 0.83, 30.1], [0.85, 1.46, 29.48], [4.03, 1.45, 29.45], [5.13, 5.0, 29.07], [0.66, 1.43, 27.05], [3.08, 1.86, 26.2], [0.27, 2.38, 26.37], [6.25, 3.34, 25.72], [1.45, 5.6, 45.08], [1.53, 3.28, 44.52], [0.53, 6.24, 44.59], [3.85, 3.89, 44.08], [1.25, 3.48, 42.15], [3.55, 4.1, 41.62], [0.37, 4.1, 41.57], [1.6, 7.72, 41.0], [3.16, 4.43, 39.23], [5.43, 4.97, 38.6], [2.26, 4.97, 38.6], [1.35, 5.51, 37.98], [5.2, 5.23, 36.2], [1.12, 5.77, 35.57], [2.18, 2.78, 35.57], [3.4, 6.31, 34.95], [0.89, 6.03, 33.16], [1.04, 3.58, 32.54], [6.35, 6.58, 32.54], [3.32, 4.12, 31.91], [0.61, 3.8, 30.16], [2.86, 4.44, 29.52], [6.04, 4.4, 29.62], [1.06, 8.12, 29.15], [3.09, 4.2, 26.22], [5.28, 5.2, 26.66], [2.23, 4.9, 26.79], [1.44, 5.57, 27.42], [3.56, 8.6, 45.08], [3.65, 6.28, 44.52], [2.65, 0.24, 44.59], [5.97, 6.88, 44.08], [3.37, 6.48, 42.15], [5.67, 7.1, 41.62], [2.49, 7.1, 41.57], [3.72, 1.72, 41.0], [5.28, 7.43, 39.23], [1.19, 7.97, 38.6], [4.38, 7.97, 38.6], [3.47, 8.51, 37.98], [0.96, 8.23, 36.2], [3.24, 8.77, 35.57], [4.3, 5.77, 35.57], [5.52, 0.32, 34.95], [3.01, 0.04, 33.16], [3.16, 6.57, 32.54], [2.11, 0.58, 32.54], [5.44, 7.12, 31.91], [2.84, 6.8, 30.18], [5.12, 7.42, 29.6], [1.95, 7.46, 29.68], [3.19, 2.07, 28.79], [5.1, 7.53, 27.17], [1.04, 7.93, 26.79], [4.14, 7.94, 26.55], [3.16, 8.37, 25.96]], "largest_force_eV_per_A": 0.031}, "notes_on_the_results": {"warnings": ["The joined cell has rearranged, moving an atom of N in CaCN₂ by 1.6 Å, and another search could end elsewhere."]}, "run_times": ["structure search with the learned potential PET-MAD and D3 (180 atoms): 350 s on 16 vCPUs (AMD EPYC).", "r²SCAN+rVV10 potentials and edges of a bulk crystal in our DFT code, 2 runs (2 to 4 atoms): 5 to 6 s each on 16 vCPUs (AMD EPYC).", "HSE06 band edges of a bulk crystal in our DFT code, 2 runs (2 to 4 atoms): 4 to 8 s each on 16 vCPUs (AMD EPYC, Intel Xeon).", "r²SCAN+rVV10 relaxation of a slab in our DFT code, 3 runs (84 to 180 atoms): 107 to 470 s each on 16 vCPUs (AMD EPYC, Intel Xeon).", "r²SCAN+rVV10 single point of a slab in our DFT code, 3 runs (84 to 180 atoms): 27 to 489 s each on 16 vCPUs (AMD EPYC, Intel Xeon)."]}